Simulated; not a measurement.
{"formula": "Sc3AuGa5", "space_group": "P-62m", "property": "Bader charges", "method": {"name": "r²SCAN, with Bader's analysis of the density", "program": "our DFT code", "known_error": "In our tests on over 100 crystals, our DFT code's and VASP's mean charges of an element differed by 0.01 e in the median, and by about 0.3 e at most, in perchlorates, where our DFT code's match a calculation with all the electrons."}, "notes": ["Sites are numbered by element in the order of the structure's list, and are given only where an element's atoms differ by 0.05 e or more.", "A Bader charge is not an oxidation state: in a salt it's usually smaller, and in an alloy it also counts how the atoms share the space.", "Our own script averages the atoms' charges, and gives any maximum of the density on a bond between two like atoms of a non-metal or metalloid to those atoms.", "Electrons between the atoms, as in an electride, count as an atom's unless the density has a maximum there.", "The values leave out spin–orbit coupling."], "values": {"mean_charges_e": {"Sc": 1.49, "Au": -1.51, "Ga": -0.59}, "charges_of_unlike_sites_e": {"Ga1": -1.22, "Ga2": -0.17}, "mean_basin_volumes_Å3": {"Sc": 12.0, "Au": 24.7, "Ga": 19.8}}, "structure": {"cell": {"a": 6.688, "c": 4.119}, "sites": [["Sc", "3f", 0.4234, 0, 0], ["Au", "1a", 0, 0, 0], ["Ga", "2d", "1/3", "2/3", 0.5], ["Ga", "3g", 0.7459, 0, 0.5]], "relaxed_in": "r²SCAN", "starting_structure": "a guess, made by putting other elements into another crystal's structure, and relaxing or resizing it with learned potentials"}, "ground_state": {"method": "r²SCAN", "program": "our DFT code", "energy_above_hull_meV_per_atom": 7, "magnetic_order": "none"}, "run_times": {"this_property": ["Our DFT code, r²SCAN single point with Bader charges (9 atoms, 768 k-points): 36 s on 4 vCPUs (AMD EPYC)."]}}